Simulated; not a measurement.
{"material": "Fm-3m Yb(100) on P4/nmm SnO(001)", "family": "metals on semiconductors and insulators", "design": {"substrate": "SnO", "film": "Yb", "fit": 1}, "method": "One abrupt interface between two stoichiometric slabs in vacuum, at 0 K, with the film strained to the substrate. Indices are on the axes of each space group's standard setting. Each crystal was relaxed beforehand in r²SCAN+rVV10 in VASP. The learned potential PET-MAD ranked its faces and endings, and with D3 chose the arrangement, and but for magnetic metals and some other magnets set the film's thinning and inner displacements and each slab's far face, which DFT holds as they are. r²SCAN+rVV10 in our DFT code (PAW, 480 eV, dipole correction) relaxed up to 6 Å on each side of the interface, and the same atoms of each slab alone, for up to three pairs of endings. The values are those of the pair with the highest work of separation less the cost of its two cuts, which is the potential's less what the bare slabs gain in DFT. Band edges are those of the unstrained bulk crystals in HSE06, plus any spin–orbit shift from r²SCAN in VASP, lined up by the atoms' potentials in each slab's middle, and followed to the interface along any field there.", "check_against_measurements": {"summary": "The barriers were compared with published measurements on 249 pairs, whatever face was measured and with a pair's two barriers related by its measured gap, and were 0.45 eV off for electrons and 0.53 for holes (root mean square), with the largest misses on wide gaps. Their differences between two substrates under one metal beat predicting none, though for electrons only narrowly without the gaps of over 5 eV, but those between two metals on one substrate didn't: they were 0.44 eV off against 0.38, though 70% of those measured at 0.2 eV or more had the right sign. The works were compared with those of 62 pairs, mostly from liquid drops on ceramics or glass and then raised by 28% (the median by which the solid metals' calculated surface energies exceed their liquids' measured surface tensions), and were 0.76 J/m² too high on average, most of all on nitrides, SiC and diamond, and their differences were worse than predicting none (1.04 against 0.54 J/m²). The dipole is unchecked. Where two metals' barriers were calculated to differ by 0.65 eV or more, the measured difference was typically a third of that, so a ranking of metals is the calculation's, and may not hold in real contacts. The 25 electron barriers that were calculated at 0.6 eV or less, with 1.5 eV or more for holes, were 0.5 eV too low on average. About a fifth of the library was added after this comparison: most of its magnets, ordered alloys and semimetals, every crystal of over 24 atoms, and those with Pr, Nd or a noble gas. Eleven electron barriers with those metals, seven of them Cr's, were then 0.77 eV off, or 0.43 without Cr on BN, which was 2.2 eV too low. Three more were stopped unfinished.", "properties": {"electron barrier": {"bar": "missed, with an error in a change of substrate of 0.63 eV, against a bar of 0.40 and 1.31 for predicting no change", "least_change_taken_as_resolved": "0.65 eV"}, "hole barrier": {"bar": "missed, with an error in a change of substrate of 0.80 eV, against a bar of 0.40 and 1.71 for predicting no change", "least_change_taken_as_resolved": "0.8 eV"}}, "failed": {"a barrier's change between two metals on one substrate": "an error of 0.44 eV, against a bar of 0.40 and 0.38 for predicting no change", "work of separation": "an error in a change of 1.04 J/m², against a bar of 0.45 and 0.54 for predicting no change"}}, "warnings": ["Nothing tests how far the two crystals would react in time, or whether this interface could be grown. Other faces, endings or oxygen contents can give very different values."], "caution": "Some of these results are doubtful; see the notes after them.", "substrate": {"formula": "SnO", "space_group": "P4/nmm", "lattice_lengths_A": [3.797, 3.797, 4.771], "face": "(001)", "cells_in_the_ending": 1, "outer_planes_before_relaxing": "Sn, O₂ at 1.2 Å, Sn at 2.3 Å", "on_the_relaxed_bare_face": "each element's outermost atom lies at a depth of 0.0 Å for Sn and 1.2 Å for O", "hse06_gap_eV": 0.24, "r2scan_rvv10_gap_without_spin_orbit_coupling_eV": -0.01, "spin_orbit_coupling_included": true, "bare_ionisation_energy_eV": 4.37, "bare_electron_affinity_eV": 4.12}, "film": {"formula": "Yb", "space_group": "Fm-3m", "lattice_lengths_A": [5.35, 5.35, 5.35], "face": "(100)", "cells_in_the_ending": 1, "outer_planes_before_relaxing": "Yb, Yb at 2.7 Å", "note": "The lattice lengths are the unstrained crystal's, and the bare levels the strained film's.", "bare_work_function_eV": 2.71}, "fit": "1 cell of Yb(100) on 1 of SnO(001), with [01-1] along [100], in 14.4 Å² and 25 atoms; the film is strained by +0.4% and +0.4% in the plane and −0.6% along its normal", "values": {"electron_barrier_eV": -0.06, "hole_barrier_eV": 0.3, "work_of_separation_J_per_m2": 0.74, "shortest_distance_across_A": 3.57, "interface_dipole_eV": -1.36}, "standard_errors": {"electron_barrier_eV": 0.2, "hole_barrier_eV": 0.2, "interface_dipole_eV": 0.2}, "definitions": {"electron_barrier_eV": "The substrate's conduction edge less the Fermi level.", "hole_barrier_eV": "The Fermi level less the substrate's valence edge.", "work_of_separation_J_per_m2": "The energy to part the interface into two relaxed slabs, with the film still strained.", "shortest_distance_across_A": "The shortest distance between an atom of the substrate and one of the film.", "interface_dipole_eV": "How far joining raises the film's levels against the substrate's, from where a common vacuum level puts them.", "standard_errors": "Rough allowances for tied endings, a field in a slab, charge in r²SCAN's bands or a semimetal's gap on the k-mesh. They aren't statistical, and leave out the method's own error."}, "search": ["the learned potential PET-MAD, with D3's dispersion, relaxed 32 placings, and has a work of separation of 0.86 J/m² for this one", "SnO ends, before relaxing and in one cell of its face, in Sn, O₂ at 1.2 Å, Sn at 2.3 Å", "the potential has no spin, and was given Ca in place of Yb"], "other_endings": [], "bonding": "shortest distance across 3.57 Å (Yb–Sn, the film's atom first); contacts within 1.17 times their covalent radii and 0.7 Å of both atoms' shortest: Yb–Sn 27.7 per nm² at 3.57–3.65 Å", "structure": {"cell_A": [[3.797, 0.0, 0.0], [0.0, 3.797, 0.0], [0.0, 0.0, 50.4]], "symbols": "Sn O O Sn Sn O O Sn Sn O O Sn Sn O O Sn Sn O O Sn Yb Yb Yb Yb Yb", "substrate_atoms": 20, "positions_from_the_learned_potential_A": [[3.79, 1.9, 7.48], [3.79, 0.0, 8.64], [1.89, 1.9, 8.64], [1.89, 0.0, 9.79], [0.0, 1.9, 12.38], [0.0, 0.0, 13.53], [1.9, 1.9, 13.53], [1.9, 0.0, 14.69], [0.0, 1.9, 17.15], [0.0, 0.0, 18.3], [1.9, 1.9, 18.3], [1.9, 0.0, 19.46], [0.0, 1.9, 21.92], [0.0, 0.0, 23.08], [1.9, 1.9, 23.08], [1.9, 0.0, 24.23], [0.01, 1.89, 26.7], [0.01, 3.79, 27.89], [1.91, 1.89, 27.89], [1.91, 3.79, 29.01], [0.02, 1.84, 42.92], [1.91, 3.75, 40.12], [0.02, 1.85, 37.27], [1.91, 3.75, 34.38], [0.01, 1.85, 31.56]], "relaxed_positions_A": [[3.79, 1.9, 7.48], [3.79, 0.0, 8.64], [1.89, 1.9, 8.64], [1.89, 0.0, 9.79], [0.0, 1.9, 12.38], [0.0, 0.0, 13.53], [1.9, 1.9, 13.53], [1.9, 0.0, 14.69], [0.0, 1.9, 17.15], [0.0, 0.0, 18.3], [1.9, 1.9, 18.3], [1.9, 0.0, 19.46], [0.0, 1.9, 21.92], [0.0, 0.0, 23.08], [1.9, 1.9, 23.08], [1.9, 0.0, 24.23], [-0.0, 1.91, 26.74], [-0.0, 3.8, 27.92], [1.9, 1.91, 27.92], [1.9, 3.8, 29.07], [0.01, 1.82, 42.13], [1.91, 3.72, 39.33], [0.01, 1.83, 36.48], [1.91, 3.73, 34.0], [0.01, 1.83, 31.49]], "largest_force_eV_per_A": 0.077}, "notes_on_the_results": {"known_limit": "Against measurements of liquid metals on crystals with a gap, this method's works of separation did worse than predicting no change. They are those of ideal, clean faces, and can be many times the measured ones, above all on diamond, SiC and nitrides. ", "warnings": ["r²SCAN all but closes SnO's gap, so its edges are less sure.", "The Fermi level has reached r²SCAN's own conduction band, whose carriers hold it back, so the barriers are less sure. The edges are read just behind the relaxed atoms.", "A negative barrier's size isn't reliable, since the edges were corrected after the charge had settled, and the k-mesh misses the band's extremum. It means that there is little or no barrier, and that the other is about the gap."]}, "run_times": ["structure search with the learned potential PET-MAD and D3 (25 atoms): 74 s on 16 vCPUs (AMD EPYC).", "r²SCAN+rVV10 potentials and edges of a bulk crystal in our DFT code (4 atoms): 7 s on 16 vCPUs (Intel Xeon).", "HSE06 band edges of a bulk crystal in our DFT code (4 atoms): 8 s on 16 vCPUs (AMD EPYC).", "r²SCAN+rVV10 relaxation of a slab in our DFT code, 2 runs (5 to 25 atoms): 91 to 731 s each on 16 vCPUs (Intel Xeon).", "r²SCAN+rVV10 single point of a slab in our DFT code, 2 runs (5 to 25 atoms): 43 to 248 s each on 16 vCPUs (Intel Xeon).", "r²SCAN+rVV10 relaxation of a slab in our DFT code (20 atoms): 32 s on 16 vCPUs (AMD EPYC).", "r²SCAN+rVV10 single point of a slab in our DFT code (20 atoms): 26 s on 16 vCPUs (Intel Xeon)."]}